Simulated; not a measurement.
{"formula": "MgNiAl", "space_group": "Pnma", "property": "orbital make-up of the electronic states", "method": {"name": "r²SCAN, with Löwdin's projections of the states", "program": "our DFT code", "known_error": "In our tests on 61 crystals, our DFT code and VASP agreed within 0.05 eV on a centre and 1 point on a share nine times in ten, but another choice of orbitals often changes a share by 10 to 60% of itself, and typically moves a centre by 0.1 eV, or by 0.3 for an early metal's d and 0.7 for a metal's p."}, "notes": ["Our DFT code projects the states on free atoms' orbitals, made orthogonal by Löwdin's method, and our own script averages over energy, so counts and shares are approximate.", "A shell's centre is the mean energy of the middle 80% of its filled states, over all its element's atoms, and its marks are the means around their 10% and 90% points. Its count includes its share of the bonds, so a formally empty shell has one too.", "Energies are from the Fermi level, and states are counted down to −12 eV, or −17 for Al 3p. A shell may have gaps between its marks, so its centre is a mean and needn't be a level. Weight in a distant band can pull a mark far out, and the centre too.", "Densities of states are of both spins, and are converged to about 5%, except beside narrow peaks and in dips. Those at the Fermi level are averaged over about 0.1 eV, so beside a steep edge they take in its tail.", "The rest of the states lies in shells that aren't named, such as most elements' outer s, or in no orbital, as between the atoms. Most metals' empty p shells aren't projected on, so their neighbours' counts and shares take in part of that weight."], "values": {"filled_shells": {"Ni 3d": {"electrons_per_atom": 9.0, "centre_eV": -1.95, "lower_mark_eV": -3.0, "upper_mark_eV": -1.1}, "Al 3p": {"electrons_per_atom": 2.8, "centre_eV": -3.34, "lower_mark_eV": -6.6, "upper_mark_eV": -0.6}}, "states_at_the_fermi_level_per_eV_per_atom": 0.42, "mean_states_per_eV_per_atom_in_ranges_from_the_fermi_level": {"−1.5 to 0 eV": 0.58, "−0.3 to 0 eV": 0.43, "0 to 0.3 eV": 0.37, "0 to 1.5 eV": 0.33}, "shares_at_the_fermi_level_percent": {"Al 3p": 39, "Ni 3d": 32, "the rest": 29}, "states_at_the_fermi_level_per_eV_per_atom_of_its_element": {"Ni 3d": 0.39, "Al 3p": 0.49}}, "structure": {"cell": {"a": 6.136, "b": 3.887, "c": 7.558}, "sites": [["Mg", "4c", 0.0304, 0.25, 0.1729], ["Ni", "4c", 0.2709, 0.25, 0.8623], ["Al", "4c", 0.1473, 0.25, 0.5519]], "relaxed_in": "r²SCAN", "starting_structure": "a guess, made by putting other elements into a known structure and scaling its cell"}, "ground_state": {"method": "r²SCAN", "program": "our DFT code", "energy_above_hull_meV_per_atom": 135, "magnetic_order": "none"}, "notes_on_the_results": {"notes": ["Within 1.5 eV of the Fermi level the density of states, per eV and atom and averaged over about 0.1 eV, is highest (1.75) at the lower end of that range. Within 1.5 eV of the Fermi level it is lowest (0.25) at the upper end of that range."]}, "run_times": {"this_property": ["Our DFT code, r²SCAN single point with density of states (12 atoms, 270 k-points, 1,683-point k-mesh for the density of states): 15 s on 16 vCPUs (AMD EPYC)."]}}